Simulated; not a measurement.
{"material": "Pnma MoO₃(100) on C2/m As₂Te₃(001)", "family": "junctions of semiconductors and insulators", "design": {"substrate": "As2Te3", "film": "MoO3", "fit": 1}, "method": "One abrupt interface between two stoichiometric slabs in vacuum, at 0 K, with the film strained to the substrate. Indices are on the axes of each space group's standard setting. Each crystal was relaxed beforehand in r²SCAN+rVV10 in VASP. The learned potential PET-MAD ranked its faces and endings, and with D3 chose the arrangement, and but for magnetic metals and some other magnets set the film's thinning and inner displacements and each slab's far face, which DFT holds as they are. r²SCAN+rVV10 in our DFT code (PAW, 480 eV, dipole correction) relaxed up to 6 Å on each side of the interface, and the same atoms of each slab alone, for up to three pairs of endings. The values are those of the pair with the highest work of separation less the cost of its two cuts, which is the potential's less what the bare slabs gain in DFT. Band edges are those of the unstrained bulk crystals in HSE06, plus any spin–orbit shift from r²SCAN in VASP, lined up by the atoms' potentials in each slab's middle, and followed to the interface along any field there.", "check_against_measurements": {"summary": "The valence offsets were compared with published measurements on 103 pairs, whatever face was measured, and the conduction offsets on 40, many of them derived from measured gaps. They were 0.91 and 0.93 eV off (root mean square). Half of the valence offsets were within 0.38 eV, but 19 missed by over 1 eV, and the worst by 3.9 eV. Sorted afterwards, those with a face that is said to be made neutral by a partly filled plane, or with a warning of a field, did no better than predicting no change, and those with a gap of over 6 eV were about 1.2 eV off. The work and the dipole are unchecked. About a fifth of the library was added after this comparison: most of its magnets, ordered alloys and semimetals, every crystal of over 24 atoms, and those with Pr, Nd or a noble gas.", "properties": {"valence offset": {"bar": "missed, with a mean error in a change of 0.92 eV, against a bar of 0.35 and 1.76 for predicting no change", "least_change_taken_as_resolved": "0.95 eV"}, "conduction offset": {"bar": "missed, with a mean error in a change of 0.70 eV, against a bar of 0.35 and 1.42 for predicting no change", "least_change_taken_as_resolved": "0.95 eV"}}}, "known_limit": "Our DFT code often warns that a k-mesh, which is shifted off Γ, lacks the crystal's symmetry. For 107 bulk crystals with that warning, the HSE06 gaps were within 0.1 eV of VASP's. Its effect on the slabs is untested.", "warnings": ["Spin–orbit coupling may close or invert As₂Te₃'s gap, which these edges don't allow for, so they may be out by a few tenths of an eV.", "Nothing tests how far the two crystals would react in time, or whether this interface could be grown. Other faces, endings or oxygen contents can give very different values."], "caution": "Some of these results are doubtful; see the notes after them.", "substrate": {"formula": "As2Te3", "space_group": "C2/m", "lattice_lengths_A": [14.653, 4.022, 10.022], "face": "(001)", "cells_in_the_ending": 1, "outer_planes_before_relaxing": "As, Te at 1.0 Å, Te at 1.5 Å, As at 3.0 Å", "on_the_relaxed_bare_face": "each element's outermost atom lies at a depth of 0.0 Å for As and 0.8 Å for Te", "hse06_gap_eV": 0.67, "r2scan_rvv10_gap_without_spin_orbit_coupling_eV": 0.57, "spin_orbit_coupling_included": true, "bare_ionisation_energy_eV": 4.89, "bare_electron_affinity_eV": 4.22}, "film": {"formula": "MoO3", "space_group": "Pnma", "lattice_lengths_A": [13.616, 3.687, 3.901], "face": "(100)", "cells_in_the_ending": 1, "outer_planes_before_relaxing": "O, MoO at 1.8 Å, O at 2.2 Å", "on_the_relaxed_bare_face": "each element's outermost atom lies at a depth of 0.0 Å for O and 1.7 Å for Mo", "note": "The lattice lengths are the unstrained crystal's, and the bare levels the strained film's.", "hse06_gap_eV": 3.2, "r2scan_rvv10_gap_without_spin_orbit_coupling_eV": 2.25, "spin_orbit_coupling_included": true, "bare_ionisation_energy_eV": 9.56, "bare_electron_affinity_eV": 6.36}, "fit": "4 cells of MoO₃(100) on 2 of As₂Te₃(001), with [001] along [010], in 58.9 Å² and 156 atoms; the film is strained by +3.1% and −0.6% in the plane and −0.2% along its normal", "values": {"valence_offset_eV": -3.27, "conduction_offset_eV": -0.73, "work_of_separation_J_per_m2": 0.25, "shortest_distance_across_A": 2.86, "interface_dipole_eV": 1.4, "alignment": "a broken gap (type III), with the lower conduction edge in MoO₃ and the higher valence edge in As₂Te₃"}, "standard_errors": {"valence_offset_eV": 0.2, "conduction_offset_eV": 0.2, "interface_dipole_eV": 0.2}, "definitions": {"valence_offset_eV": "The film's valence edge less the substrate's.", "conduction_offset_eV": "The film's conduction edge less the substrate's.", "work_of_separation_J_per_m2": "The energy to part the interface into two relaxed slabs, with the film still strained.", "shortest_distance_across_A": "The shortest distance between an atom of the substrate and one of the film.", "interface_dipole_eV": "How far joining raises the film's levels against the substrate's, from where a common vacuum level puts them.", "standard_errors": "Rough allowances for tied endings, a field in a slab, charge in r²SCAN's bands or a semimetal's gap on the k-mesh. They aren't statistical, and leave out the method's own error."}, "search": ["the learned potential PET-MAD, with D3's dispersion, relaxed 32 placings, and has a work of separation of 0.49 J/m² for this one", "As₂Te₃ ends, before relaxing and in one cell of its face, in As, Te at 1.0 Å, Te at 1.5 Å, As at 3.0 Å", "MoO₃ ends, before relaxing and in one cell of its face, in O, MoO at 1.8 Å, O at 2.2 Å"], "other_endings": [], "bonding": "shortest distance across 2.86 Å (O–As, the film's atom first); contacts within 1.17 times their covalent radii and 0.7 Å of both atoms' shortest: none", "structure": {"cell_A": [[4.022, 0.0, 0.0], [0.0, 14.653, 0.0], [0.0, 0.0, 64.0]], "symbols": "As Te Te As Te Te As Te Te As As Te Te As Te Te As Te Te As As Te Te As Te Te As Te Te As As Te Te As Te Te As Te Te As As Te Te As Te Te As Te Te As As Te Te As Te Te As Te Te As O Mo O O O O Mo O O Mo O O O O Mo O O Mo O O O O Mo O O Mo O O O O Mo O O Mo O O O O Mo O O Mo O O O O Mo O O Mo O O O O Mo O O Mo O O O O Mo O O Mo O O O O Mo O O Mo O O O O Mo O O Mo O O O O Mo O O Mo O O O O Mo O", "substrate_atoms": 60, "positions_from_the_learned_potential_A": [[2.03, 6.98, 6.84], [0.0, 2.1, 7.68], [0.01, 5.91, 8.27], [2.01, 1.3, 9.65], [2.01, 3.81, 10.75], [4.02, 0.3, 11.41], [4.02, 2.82, 12.5], [4.02, 5.44, 13.96], [2.01, 1.92, 14.43], [2.01, 4.35, 15.46], [4.02, 0.54, 16.71], [4.02, 2.98, 17.74], [0.0, 6.78, 18.21], [2.01, 2.07, 19.67], [2.01, 4.61, 20.76], [4.02, 1.1, 21.41], [4.02, 3.63, 22.49], [4.02, 6.25, 23.95], [2.01, 2.73, 24.42], [2.01, 5.16, 25.45], [4.02, 1.35, 26.7], [4.02, 3.79, 27.73], [2.01, 0.26, 28.2], [2.01, 2.88, 29.66], [2.15, 5.39, 30.74], [4.02, 1.87, 31.37], [0.11, 4.37, 32.53], [0.23, 7.02, 33.93], [2.22, 3.54, 34.44], [2.26, 5.98, 35.39], [0.01, 14.3, 6.84], [2.01, 9.43, 7.68], [2.02, 13.23, 8.27], [4.02, 8.63, 9.65], [0.0, 11.13, 10.75], [2.01, 7.62, 11.41], [2.01, 10.15, 12.5], [2.01, 12.77, 13.96], [4.02, 9.25, 14.43], [0.0, 11.68, 15.46], [2.01, 7.87, 16.71], [2.01, 10.3, 17.74], [2.01, 14.11, 18.21], [0.0, 9.4, 19.67], [4.02, 11.93, 20.76], [2.01, 8.43, 21.41], [2.01, 10.96, 22.49], [2.01, 13.58, 23.95], [4.02, 10.06, 24.42], [0.0, 12.49, 25.45], [2.01, 8.68, 26.7], [2.01, 11.11, 27.73], [0.0, 7.59, 28.2], [0.0, 10.21, 29.66], [3.88, 12.72, 30.73], [2.01, 9.19, 31.37], [1.9, 11.69, 32.53], [1.78, 14.35, 33.91], [3.82, 10.87, 34.44], [3.78, 13.32, 35.36], [1.37, 6.28, 57.16], [1.59, 6.29, 55.51], [3.31, 6.29, 55.33], [1.24, 4.45, 54.96], [1.23, 6.28, 53.17], [3.18, 4.45, 52.83], [0.88, 4.45, 52.64], [1.09, 4.45, 50.98], [3.08, 6.28, 50.37], [2.88, 6.29, 48.71], [1.16, 6.31, 48.52], [3.23, 4.46, 48.17], [3.24, 6.29, 46.39], [1.29, 4.43, 46.05], [3.59, 4.47, 45.85], [3.39, 4.48, 44.19], [1.36, 6.31, 43.58], [1.53, 6.31, 41.92], [3.25, 6.31, 41.69], [1.18, 4.48, 41.36], [1.14, 6.3, 39.48], [3.05, 4.48, 39.18], [0.74, 4.47, 38.99], [0.92, 4.47, 37.3], [1.37, 2.62, 57.16], [1.59, 2.62, 55.51], [3.31, 2.62, 55.33], [1.24, 0.79, 54.96], [1.23, 2.62, 53.17], [3.18, 0.79, 52.83], [0.88, 0.79, 52.64], [1.09, 0.79, 50.98], [3.08, 2.62, 50.37], [2.88, 2.62, 48.71], [1.16, 2.65, 48.52], [3.23, 0.8, 48.17], [3.24, 2.62, 46.39], [1.29, 0.77, 46.05], [3.59, 0.8, 45.85], [3.39, 0.82, 44.19], [1.36, 2.64, 43.58], [1.54, 2.64, 41.92], [3.26, 2.64, 41.69], [1.2, 0.81, 41.34], [1.15, 2.65, 39.49], [3.13, 0.81, 39.13], [0.83, 0.81, 38.96], [1.07, 0.81, 37.29], [1.37, 13.61, 57.16], [1.59, 13.61, 55.51], [3.31, 13.61, 55.33], [1.24, 11.78, 54.96], [1.23, 13.61, 53.17], [3.18, 11.78, 52.83], [0.88, 11.78, 52.64], [1.09, 11.78, 50.98], [3.08, 13.61, 50.37], [2.88, 13.61, 48.71], [1.16, 13.64, 48.52], [3.23, 11.79, 48.17], [3.24, 13.61, 46.39], [1.29, 11.76, 46.05], [3.59, 11.79, 45.85], [3.39, 11.81, 44.19], [1.36, 13.63, 43.58], [1.55, 13.64, 41.92], [3.27, 13.64, 41.7], [1.21, 11.8, 41.36], [1.2, 13.63, 39.49], [3.18, 11.81, 39.1], [0.87, 11.8, 38.96], [1.16, 11.81, 37.29], [1.37, 9.95, 57.16], [1.59, 9.95, 55.51], [3.31, 9.95, 55.33], [1.24, 8.12, 54.96], [1.23, 9.95, 53.17], [3.18, 8.12, 52.83], [0.88, 8.12, 52.64], [1.09, 8.12, 50.98], [3.08, 9.94, 50.37], [2.88, 9.95, 48.71], [1.16, 9.98, 48.52], [3.23, 8.12, 48.17], [3.24, 9.95, 46.39], [1.29, 8.09, 46.05], [3.59, 8.13, 45.85], [3.39, 8.14, 44.19], [1.36, 9.97, 43.58], [1.54, 9.97, 41.92], [3.26, 9.96, 41.69], [1.19, 8.14, 41.34], [1.19, 9.97, 39.49], [3.11, 8.14, 39.15], [0.8, 8.14, 38.97], [1.02, 8.15, 37.3]], "relaxed_positions_A": [[2.03, 6.98, 6.84], [0.0, 2.1, 7.68], [0.01, 5.91, 8.27], [2.01, 1.3, 9.65], [2.01, 3.81, 10.75], [4.02, 0.3, 11.41], [4.02, 2.82, 12.5], [4.02, 5.44, 13.96], [2.01, 1.92, 14.43], [2.01, 4.35, 15.46], [4.02, 0.54, 16.71], [4.02, 2.98, 17.74], [0.0, 6.78, 18.21], [2.01, 2.07, 19.67], [2.01, 4.61, 20.76], [4.02, 1.1, 21.41], [4.02, 3.63, 22.49], [4.02, 6.25, 23.95], [2.01, 2.73, 24.42], [2.01, 5.16, 25.45], [4.02, 1.35, 26.7], [4.02, 3.79, 27.73], [2.01, 0.26, 28.2], [2.01, 2.88, 29.66], [2.11, 5.39, 30.77], [4.02, 1.86, 31.36], [0.07, 4.35, 32.5], [0.15, 7.03, 33.79], [2.16, 3.54, 34.42], [2.18, 6.0, 35.28], [0.01, 14.3, 6.84], [2.01, 9.43, 7.68], [2.02, 13.23, 8.27], [4.02, 8.63, 9.65], [0.0, 11.13, 10.75], [2.01, 7.62, 11.41], [2.01, 10.15, 12.5], [2.01, 12.77, 13.96], [4.02, 9.25, 14.43], [0.0, 11.68, 15.46], [2.01, 7.87, 16.71], [2.01, 10.3, 17.74], [2.01, 14.11, 18.21], [0.0, 9.4, 19.67], [4.02, 11.93, 20.76], [2.01, 8.43, 21.41], [2.01, 10.96, 22.49], [2.01, 13.58, 23.95], [4.02, 10.06, 24.42], [0.0, 12.49, 25.45], [2.01, 8.68, 26.7], [2.01, 11.11, 27.73], [0.0, 7.59, 28.2], [0.0, 10.21, 29.66], [3.93, 12.71, 30.79], [2.0, 9.19, 31.36], [1.94, 11.67, 32.53], [1.87, 14.34, 33.83], [3.88, 10.88, 34.45], [3.86, 13.33, 35.33], [1.35, 6.29, 57.12], [1.58, 6.29, 55.47], [3.3, 6.3, 55.3], [1.23, 4.46, 54.93], [1.22, 6.29, 53.13], [3.17, 4.46, 52.79], [0.87, 4.46, 52.6], [1.07, 4.46, 50.94], [3.07, 6.29, 50.34], [2.86, 6.3, 48.67], [1.14, 6.32, 48.49], [3.21, 4.47, 48.14], [3.23, 6.3, 46.35], [1.27, 4.44, 46.01], [3.58, 4.47, 45.81], [3.37, 4.49, 44.15], [1.35, 6.32, 43.54], [1.56, 6.32, 41.88], [3.28, 6.32, 41.7], [1.2, 4.49, 41.35], [1.14, 6.31, 39.57], [3.07, 4.49, 39.23], [0.78, 4.48, 39.06], [0.95, 4.47, 37.39], [1.35, 2.63, 57.12], [1.58, 2.63, 55.47], [3.3, 2.63, 55.3], [1.23, 0.8, 54.93], [1.22, 2.63, 53.13], [3.17, 0.8, 52.79], [0.87, 0.8, 52.6], [1.07, 0.8, 50.94], [3.07, 2.62, 50.34], [2.86, 2.63, 48.67], [1.14, 2.66, 48.49], [3.21, 0.81, 48.14], [3.23, 2.63, 46.35], [1.27, 0.77, 46.01], [3.58, 0.81, 45.81], [3.37, 0.83, 44.15], [1.35, 2.65, 43.54], [1.56, 2.65, 41.88], [3.28, 2.66, 41.7], [1.22, 0.82, 41.35], [1.15, 2.66, 39.58], [3.13, 0.83, 39.18], [0.85, 0.82, 39.02], [1.06, 0.83, 37.36], [1.35, 13.62, 57.12], [1.58, 13.62, 55.47], [3.3, 13.62, 55.3], [1.23, 11.79, 54.93], [1.22, 13.62, 53.13], [3.17, 11.79, 52.79], [0.87, 11.79, 52.6], [1.07, 11.79, 50.94], [3.07, 13.61, 50.34], [2.86, 13.62, 48.67], [1.14, 13.65, 48.49], [3.21, 11.8, 48.14], [3.23, 13.62, 46.35], [1.27, 11.76, 46.01], [3.58, 11.8, 45.81], [3.37, 11.82, 44.15], [1.35, 13.64, 43.54], [1.57, 13.65, 41.88], [3.29, 13.64, 41.7], [1.23, 11.81, 41.33], [1.18, 13.65, 39.58], [3.17, 11.81, 39.18], [0.89, 11.81, 39.05], [1.15, 11.82, 37.38], [1.35, 9.96, 57.12], [1.58, 9.96, 55.47], [3.3, 9.96, 55.3], [1.23, 8.13, 54.93], [1.22, 9.96, 53.13], [3.17, 8.13, 52.79], [0.87, 8.12, 52.6], [1.07, 8.12, 50.94], [3.07, 9.95, 50.34], [2.86, 9.96, 48.67], [1.14, 9.98, 48.49], [3.21, 8.13, 48.14], [3.23, 9.96, 46.35], [1.27, 8.1, 46.01], [3.58, 8.14, 45.81], [3.37, 8.15, 44.15], [1.35, 9.98, 43.54], [1.57, 9.98, 41.88], [3.29, 9.98, 41.7], [1.21, 8.15, 41.35], [1.18, 9.97, 39.58], [3.12, 8.14, 39.19], [0.83, 8.15, 39.02], [1.03, 8.18, 37.35]], "largest_force_eV_per_A": 0.242}, "notes_on_the_results": {"warnings": ["In r²SCAN's narrower gaps the two crystals' bands overlap, so charge that passes between them may make the offsets too small."]}, "run_times": ["structure search with the learned potential PET-MAD and D3 (156 atoms): 679 s on 16 vCPUs (AMD EPYC).", "r²SCAN+rVV10 potentials and edges of a bulk crystal in our DFT code, 2 runs (10 to 16 atoms): 6 s each on 16 vCPUs (AMD EPYC).", "HSE06 band edges of a bulk crystal in our DFT code, 2 runs (10 to 16 atoms): 13 to 19 s each on 16 vCPUs (AMD EPYC, Intel Xeon).", "r²SCAN+rVV10 relaxation of a slab in our DFT code, 3 runs (60 to 156 atoms): 85 to 1,670 s each on 16 vCPUs (AMD EPYC, Intel Xeon).", "r²SCAN+rVV10 single point of a slab in our DFT code, 3 runs (60 to 156 atoms): 50 to 220 s each on 16 vCPUs (AMD EPYC)."]}